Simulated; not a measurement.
{"subject": "Diffusion of Si in place of Al, with one Al vacancy, along the (112)[1-10] symmetric tilt boundary of CuAl2 (θ phase)", "series": ["Vacancies, alone or with a guest, diffusing along the (112)[1-10] symmetric tilt boundary of CuAl2 (θ phase), in which the moving element changes", "Diffusion of Si in place of Al, with one Al vacancy, along grain boundaries of CuAl2 (θ phase), in which the boundary changes"], "method": "Plane-wave PAW r²SCAN, at a cutoff of 450 eV, with no spin–orbit coupling, zero-point energy, tunnelling or entropy. The periodic cell has 138 sites and one defect, 9.8 Å from its images. Its size is fixed, as are the atoms at its second boundary, 12.1 Å away. The perfect crystal's cell has 96 sites, and meshes that are about as dense. A learned potential proposed the defect's forms and the hops between them, some of several atoms at once, within about 4.5 Å of the boundary. An optimiser of ours then relaxed on r²SCAN's forces the forms that might be lowest, and the forms and saddles of the lowest routes, aiming at 0.03 eV/Å, on 6 k-points and with a Gaussian smearing of 0.25 eV. Those runs had no spin. It passed by those of the host's hops that the potential, corrected by the case's DFT results, put about 0.3 eV or more under their route's top. For some lesser hop it found only a path that stays under the route's top, and no saddle. Hops in which atoms pass from site to site in a ring round the cell, or that take an antisite about half its width from the rest of the defect, were left out. Each relaxed hop was traced from end to end, in steps that move no atom by more than about 1 Å, so a short one may have no points but its ends and its top. No frequencies were calculated. Each energy is a single point on 31 k-points, with a search for lower electronic states, extrapolated from a smearing of 0.15 eV. There the program solves a few k-points and interpolates to the rest, and the search's trials take a coarser mesh. The other methods are such single points on r²SCAN's deciding structures, on 31 k-points, scaled to their own volume of CuAl2: PBEsol (360 eV, lengths × 1.0011) and RPBE (360 eV, lengths × 1.0199). Lengths, charges and moments are r²SCAN's. A route is a chain of hops that carries Si on without end, at least partly along the named direction, and its migration barrier is its highest point over that defect's lowest form. A guest and its vacancy or extra atom travel together, within about half the cell's width, so routes on which they part are left out. Of the host's atoms only Al was sent from site to site, so forms and routes with antisites weren't sought, though any that turned up count. They could raise or lower the barrier. Each migration barrier counts from the lowest state in its own cell, so where the boundary binds the mover it can have a higher one than the crystal and still carry more.", "known_errors": "In random cases without a gap, a second search, twice as hard and on another potential, changed the easiest direction's value by 0.03 eV on average (2% of the mean value), and by over 0.1 eV in 4 of 32, and the other direction's by 0.02 eV on average (1% of the mean value), and by over 0.1 eV in 3 of 32. In tests, mostly of metals' grain boundaries, a new search in a cell of about twice the area changed the easiest direction's value by 0.15 eV on average (8% of the mean value), and by over 0.1 eV in 7 of 12, and the other direction's by 0.13 eV on average (6% of the mean value), and by over 0.1 eV in 3 of 11. One ordered boundary or interface at 0 K isn't a real one, which is more disordered and has many routes. ", "lab_check": "Too few measurements could be compared to pass or fail our migration barriers in conducting compounds. The mean error of r²SCAN was 1.56 eV for 3 loosely measured activation energies of guests in films of TiN (205% of their size, with all of ours too high). Such measurements disagree widely, and a film may have open gaps between its grains.", "clean_boundary": {"method": "r²SCAN", "crystal": "θ phase", "disorientation_deg": 59.03, "energy_J_m2": 0.232, "excess_volume_A": 0.06, "roomiest_hole_radius_A": 2.33, "roomiest_hole_radius_in_the_bulk_A": 1.85, "repeat_in_coincidence_cells": 2, "found_by": "A search of 14,672 trials on interatomic potentials, ranked by the learned PET-MAD, varied the grains' slide, the boundary's number of atoms and its repeat, at the crystal's composition. r²SCAN relaxed the lowest candidates, and this is the lowest of those that ended soundly, or the simplest that ties with it."}, "doubts": ["At the boundary a lone Al vacancy's lowest form has antisites in r²SCAN. Those weren't sought systematically beside the guest, so the pair may be only metastable, and its values don't compare with that vacancy's.", "Some of these results are doubtful; see the notes after them."], "in_the_perfect_crystal": [{"defect": "Si in place of Al, with one Al vacancy", "searched": {"PET-MAD": {"starts": 122, "forms": 25, "paths": 82}, "r²SCAN": {"forms": 12, "paths": 3, "further_tops_looked_at": 2}}, "forms": [{"form": "A", "Si": {"neighbours_A": {"Cu": [2.46, 2.46, 2.53, 2.53], "Al": [2.58, 2.8, 2.8]}, "next_atom_beyond_those_A": 3.11, "Voronoi_volume_A3": 15.4, "from_the_nearest_Al_site_A": 0.06, "Bader_charge_e": -0.72}, "emptiest_Al_site_before_it_was_emptied": {"neighbours_A": {"Cu": [2.56, 2.56, 2.56, 2.56], "Al": [2.7, 2.85, 2.85, 3.07, 3.07, 3.07, 3.07, 3.19, 3.19, 3.19, 3.19]}, "next_atom_beyond_those_A": 4.24, "Voronoi_volume_A3": 15.6}, "nearest_atom_to_that_site_now_A": 2.58, "Si_to_that_A": 3.14, "over_the_lowest_form_eV": {"r²SCAN": 0.0}}, {"form": "B", "Si": {"neighbours_A": {"Cu": [2.48, 2.51, 2.52, 2.52], "Al": [2.56, 2.81, 2.85, 3.12]}, "next_atom_beyond_those_A": 3.12, "Voronoi_volume_A3": 15.8, "from_the_nearest_Al_site_A": 0.05, "Bader_charge_e": -0.7}, "emptiest_Al_site_before_it_was_emptied": {"neighbours_A": {"Cu": [2.56, 2.56, 2.56, 2.56], "Al": [2.7, 2.85, 2.85, 3.07, 3.07, 3.07, 3.07, 3.19, 3.19, 3.19, 3.19]}, "next_atom_beyond_those_A": 4.24, "Voronoi_volume_A3": 15.6}, "nearest_atom_to_that_site_now_A": 2.55, "Si_to_that_A": 3.02, "over_the_lowest_form_eV": {"r²SCAN": 0.02}}, {"form": "C", "Si": {"neighbours_A": {"Cu": [2.47, 2.47, 2.54, 2.54], "Al": [2.57]}, "next_atom_beyond_those_A": 2.84, "Voronoi_volume_A3": 15.4, "from_the_nearest_Al_site_A": 0.07, "Bader_charge_e": -0.68}, "emptiest_Al_site_before_it_was_emptied": {"neighbours_A": {"Cu": [2.56, 2.56, 2.56, 2.56], "Al": [2.7, 2.85, 2.85, 3.07, 3.07, 3.07, 3.07, 3.19, 3.19, 3.19, 3.19]}, "next_atom_beyond_those_A": 4.24, "Voronoi_volume_A3": 15.6}, "nearest_atom_to_that_site_now_A": 2.57, "Si_to_that_A": 3.13, "over_the_lowest_form_eV": {"r²SCAN": 0.04}}, {"form": "D", "Si": {"neighbours_A": {"Cu": [2.48, 2.48, 2.53, 2.53], "Al": [2.58]}, "next_atom_beyond_those_A": 2.84, "Voronoi_volume_A3": 15.9, "from_the_nearest_Al_site_A": 0.05, "Bader_charge_e": -0.59}, "emptiest_Al_site_before_it_was_emptied": {"neighbours_A": {"Cu": [2.56, 2.56, 2.56, 2.56], "Al": [2.7, 2.85, 2.85, 3.07, 3.07, 3.07, 3.07, 3.19, 3.19, 3.19, 3.19]}, "next_atom_beyond_those_A": 4.24, "Voronoi_volume_A3": 15.6}, "nearest_atom_to_that_site_now_A": 2.51, "Si_to_that_A": 2.81, "over_the_lowest_form_eV": {"r²SCAN": 0.07}}], "main_hops": [{"hop": 1, "between_forms": ["one that isn't listed", "one that isn't listed"], "atoms_that_move_A": [["Al", 2.64]], "Al_at_the_top": {"neighbours_A": {"Cu": [2.33, 2.33]}, "next_atom_beyond_those_A": 2.77, "Voronoi_volume_A3": 19.0, "Bader_charge_e": 1.25}, "top_over_the_lowest_form_eV": {"r²SCAN": 0.67}}, {"hop": 2, "between_forms": ["D", "D"], "atoms_that_move_A": [["Si", 2.76]], "Si_at_the_top": {"neighbours_A": {"Cu": [2.26, 2.26], "Al": [2.57, 2.57]}, "next_atom_beyond_those_A": 3.06, "Voronoi_volume_A3": 18.5, "Bader_charge_e": -0.69}, "top_over_its_two_ends_eV": {"r²SCAN": [0.68, 0.68]}, "top_over_the_lowest_form_eV": {"r²SCAN": 0.75}}], "lowest_route_in_any_direction": {"hops_in_a_repeat": 10, "repeat_A": 4.8, "highest_hop": 2, "migration_barrier_eV": {"r²SCAN": 0.75, "PBEsol": 0.78, "RPBE": 0.7}}}], "at_the_boundary": [{"defect": "Si in place of Al, with one Al vacancy", "searched": {"PET-MAD": {"starts": 732, "forms": 469, "paths": 683}, "r²SCAN": {"forms": 39, "paths": 31, "further_tops_looked_at": 32}}, "forms": [{"form": "A", "Si": {"height_A": 1.72, "neighbours_A": {"Cu": [2.44, 2.46, 2.51, 2.53], "Al": [2.59, 2.72, 2.8, 2.96]}, "next_atom_beyond_those_A": 3.09, "Voronoi_volume_A3": 15.3, "from_the_nearest_Al_site_A": 0.18}, "antisites": ["Cu on Al, 2.5 Å from the empty site"], "element_of_the_empty_site": "Cu", "emptiest_Al_site_before_it_was_emptied": {"height_A": 0.68, "neighbours_A": {"Cu": [2.45, 2.5, 2.52, 2.56, 2.61, 2.77], "Al": [2.66, 2.7, 2.76, 2.84, 2.9, 3.08]}, "next_atom_beyond_those_A": 3.63, "Voronoi_volume_A3": 13.7}, "nearest_atom_to_that_site_now_A": 0.3, "Si_to_that_A": 4.08, "host_atoms_well_off_their_sites": 1, "over_the_lowest_form_eV": {"r²SCAN": 0.0}}, {"form": "B", "Si": {"height_A": 0.26, "neighbours_A": {"Cu": [2.35, 2.4, 2.46], "Al": [2.58, 2.64, 2.78, 2.86, 2.91, 2.92]}, "next_atom_beyond_those_A": 3.13, "Voronoi_volume_A3": 15.2, "from_the_nearest_Al_site_A": 0.11}, "emptiest_Al_site_before_it_was_emptied": {"height_A": 1.06, "neighbours_A": {"Cu": [2.47, 2.58, 2.59], "Al": [2.76, 2.78, 2.88, 2.92, 3.0, 3.03, 3.06, 3.11, 3.13, 3.15]}, "next_atom_beyond_those_A": 3.18, "Voronoi_volume_A3": 15.9}, "nearest_atom_to_that_site_now_A": 2.49, "Si_to_that_A": 2.85, "over_the_lowest_form_eV": {"r²SCAN": 0.45}}, {"form": "C", "Si": {"height_A": 1.76, "neighbours_A": {"Cu": [2.38, 2.39, 2.74], "Al": [2.64, 2.65, 2.73, 2.73, 2.84]}, "next_atom_beyond_those_A": 3.17, "Voronoi_volume_A3": 15.9, "from_the_nearest_Al_site_A": 0.46}, "emptiest_Al_site_before_it_was_emptied": {"height_A": 0.22, "neighbours_A": {"Cu": [2.43, 2.46, 2.49], "Al": [2.66, 2.68, 2.82, 2.92, 2.94, 2.96, 2.99, 3.01, 3.06]}, "next_atom_beyond_those_A": 3.76, "Voronoi_volume_A3": 14.9}, "nearest_atom_to_that_site_now_A": 1.66, "Si_to_that_A": 3.26, "host_atoms_well_off_their_sites": 1, "over_the_lowest_form_eV": {"r²SCAN": 0.49}}, {"form": "D", "Si": {"height_A": 0.74, "neighbours_A": {"Cu": [2.44, 2.45, 2.46], "Al": [2.59, 2.71, 2.74, 2.82, 3.08]}, "next_atom_beyond_those_A": 3.58, "Voronoi_volume_A3": 17.3, "from_the_nearest_Al_site_A": 0.44}, "emptiest_Al_site_before_it_was_emptied": {"height_A": 0.2, "neighbours_A": {"Cu": [2.45, 2.46, 2.54], "Al": [2.72, 2.76, 2.81, 2.84, 2.84, 2.87, 2.9, 3.06]}, "next_atom_beyond_those_A": 3.19, "Voronoi_volume_A3": 14.9}, "nearest_atom_to_that_site_now_A": 2.4, "Si_to_that_A": 2.49, "over_the_lowest_form_eV": {"r²SCAN": 0.55}}, {"form": "E", "Si": {"height_A": 1.8, "neighbours_A": {"Cu": [2.41, 2.45, 2.47], "Al": [2.66, 2.68, 2.7, 2.72, 2.88, 3.01]}, "next_atom_beyond_those_A": 3.2, "Voronoi_volume_A3": 15.2, "from_the_nearest_Al_site_A": 0.49}, "emptiest_Al_site_before_it_was_emptied": {"height_A": 0.87, "neighbours_A": {"Cu": [2.53, 2.63, 2.69, 2.94, 3.1], "Al": [2.74, 2.81, 2.82, 2.86, 2.99, 3.01, 3.14, 3.18]}, "next_atom_beyond_those_A": 3.28, "Voronoi_volume_A3": 16.0}, "nearest_atom_to_that_site_now_A": 2.53, "Si_to_that_A": 3.37, "over_the_lowest_form_eV": {"r²SCAN": 0.65}}, {"form": "F", "Si": {"height_A": 0.24, "neighbours_A": {"Cu": [2.36, 2.39, 2.46], "Al": [2.56, 2.63, 2.7, 2.83, 2.95]}, "next_atom_beyond_those_A": 2.99, "Voronoi_volume_A3": 15.0, "from_the_nearest_Al_site_A": 0.12}, "emptiest_Al_site_before_it_was_emptied": {"height_A": 1.79, "neighbours_A": {"Cu": [2.46, 2.5, 2.66], "Al": [2.61, 2.75, 2.75, 2.82, 2.95, 2.98]}, "next_atom_beyond_those_A": 3.15, "Voronoi_volume_A3": 15.9}, "nearest_atom_to_that_site_now_A": 2.32, "Si_to_that_A": 2.76, "over_the_lowest_form_eV": {"r²SCAN": 0.65}}, {"form": "G", "Si": {"height_A": 0.32, "neighbours_A": {"Cu": [2.37, 2.38, 2.47], "Al": [2.56, 2.61, 2.83, 2.97, 2.99, 3.02, 3.05, 3.06]}, "next_atom_beyond_those_A": 3.69, "Voronoi_volume_A3": 15.4, "from_the_nearest_Al_site_A": 0.27}, "emptiest_Al_site_before_it_was_emptied": {"height_A": 1.04, "neighbours_A": {"Cu": [2.47, 2.62, 2.85], "Al": [2.66, 2.86, 2.87, 2.99, 3.03, 3.05, 3.15]}, "next_atom_beyond_those_A": 3.31, "Voronoi_volume_A3": 17.6}, "nearest_atom_to_that_site_now_A": 2.52, "Si_to_that_A": 2.67, "over_the_lowest_form_eV": {"r²SCAN": 0.9}}], "main_hops": [{"hop": 1, "between_forms": ["one that isn't listed", "one that isn't listed"], "atoms_that_move_A": [["Al", 2.6], ["Cu", 1.27]], "Al_at_the_top": {"height_A": 0.41, "neighbours_A": {"Cu": [2.38, 2.67, 2.92], "Al": [2.58, 2.61, 2.74, 2.9]}, "next_atom_beyond_those_A": 3.42, "Voronoi_volume_A3": 18.6}, "top_over_the_lowest_form_eV": {"r²SCAN": 1.17}}, {"hop": 2, "between_forms": ["D", "one that isn't listed"], "atoms_that_move_A": [["Al", 2.9]], "Al_at_the_top": {"height_A": 0.44, "neighbours_A": {"Cu": [2.38, 2.39, 2.51, 2.57], "Si": [2.56], "Al": [2.59, 2.62]}, "next_atom_beyond_those_A": 3.45, "Voronoi_volume_A3": 17.0}, "top_over_the_lowest_form_eV": {"r²SCAN": 1.17}}, {"hop": 3, "between_forms": ["G", "D"], "atoms_that_move_A": [["Si", 2.3]], "Si_at_the_top": {"height_A": 0.61, "neighbours_A": {"Cu": [2.29, 2.35, 2.56], "Al": [2.45, 2.6, 2.75, 2.94]}, "next_atom_beyond_those_A": 3.24, "Voronoi_volume_A3": 17.3}, "top_over_its_two_ends_eV": {"r²SCAN": [0.31, 0.66]}, "top_over_the_lowest_form_eV": {"r²SCAN": 1.21}}, {"hop": 4, "between_forms": ["one that isn't listed", "one that isn't listed"], "atoms_that_move_A": [["Al", 2.75], ["Si", 0.99]], "Si_at_the_top": {"height_A": 2.32, "neighbours_A": {"Cu": [2.36, 2.37, 2.47, 2.6], "Al": [2.64, 2.71, 2.74, 2.76, 2.76, 2.79]}, "next_atom_beyond_those_A": 3.15, "Voronoi_volume_A3": 13.6}, "top_over_the_lowest_form_eV": {"r²SCAN": 1.24}}, {"hop": 5, "between_forms": ["C", "E"], "atoms_that_move_A": [["Al", 3.09], ["Cu", 0.96]], "Al_at_the_top": {"height_A": 0.1, "neighbours_A": {"Cu": [2.3, 2.31, 2.47], "Al": [2.67, 2.95], "Si": [2.85]}, "next_atom_beyond_those_A": 3.27, "Voronoi_volume_A3": 18.9}, "top_over_its_two_ends_eV": {"r²SCAN": [0.77, 0.61]}, "top_over_the_lowest_form_eV": {"r²SCAN": 1.25}}, {"hop": 6, "between_forms": ["one that isn't listed", "one that isn't listed"], "atoms_that_move_A": [["Al", 2.22], ["Al", 1.26]], "Al_at_the_top": {"height_A": 0.93, "neighbours_A": {"Cu": [2.44, 2.45], "Al": [2.55]}, "next_atom_beyond_those_A": 2.87, "Voronoi_volume_A3": 18.6}, "top_over_the_lowest_form_eV": {"r²SCAN": 1.26}}, {"hop": 7, "between_forms": ["B", "F"], "atoms_that_move_A": [["Al", 3.02]], "Al_at_the_top": {"height_A": 1.43, "neighbours_A": {"Cu": [2.39, 2.54, 2.78, 2.82], "Si": [2.52], "Al": [2.62, 2.63, 2.79]}, "next_atom_beyond_those_A": 3.35, "Voronoi_volume_A3": 18.0}, "top_over_its_two_ends_eV": {"r²SCAN": [0.88, 0.68]}, "top_over_the_lowest_form_eV": {"r²SCAN": 1.33}}], "lowest_route_along_[1-10]": {"hops_in_a_repeat": 26, "repeat_A": {"[1-10]": 8.49, "[11-1]": 4.88}, "highest_hop": 7, "migration_barrier_eV": {"r²SCAN": 1.33, "PBEsol": 1.51, "RPBE": 1.17}}, "lowest_route_along_[11-1]": {"hops_in_a_repeat": 19, "repeat_A": {"[1-10]": 0.0, "[11-1]": 9.75}, "highest_hop": 5, "migration_barrier_eV": {"r²SCAN": 1.25, "PBEsol": 1.4, "RPBE": 1.13}}}], "result": {"in the perfect crystal": {"migration_barrier_eV": {"r²SCAN": 0.75, "PBEsol": 0.78, "RPBE": 0.7}}, "along [1-10]": {"migration_barrier_eV": {"r²SCAN": 1.33, "PBEsol": 1.51, "RPBE": 1.17}}, "along [11-1]": {"migration_barrier_eV": {"r²SCAN": 1.25, "PBEsol": 1.4, "RPBE": 1.13}}, "segregation_energy_eV_negative_if_bound": {"r²SCAN": -1.13, "PBEsol": -1.28, "RPBE": -1.05}, "easiest_top_over_the_lowest_state_in_the_perfect_crystal_eV": {"r²SCAN": 0.12, "PBEsol": 0.12, "RPBE": 0.08}, "easiest_direction_less_the_perfect_crystal_eV": {"r²SCAN": 0.5, "PBEsol": 0.62, "RPBE": 0.43}, "agreement": "The methods agree on the sign. In r²SCAN, PBEsol and RPBE the migration barrier is higher along the boundary. They span 0.19 eV, or 31% of the largest.", "with_the_segregation_energy_counted": {"about": "That difference plus the segregation energy is the change in the activation energy of the flux that this defect carries, while it's dilute and in equilibrium with the perfect crystal. A strongly bound one soon fills its sites, and then gains less. Another defect may carry more.", "easiest_direction_less_the_perfect_crystal_eV": {"r²SCAN": -0.63, "PBEsol": -0.66, "RPBE": -0.62}, "agreement": "The methods agree on the sign. In r²SCAN, PBEsol and RPBE that flux has a lower activation energy along the boundary. They span 0.04 eV, or 6% of the largest."}, "log10_rates": {"about": "The common logarithm of (kT/h) exp(−E/kT), per second, with that migration barrier as E. The prefactor is assumed, and entropies and correlation are left out, so it may be off by a few powers of ten. It's for a defect that is already there.", "at_100_C": {"easiest direction": {"r²SCAN": -4.0, "PBEsol": -6.0, "RPBE": -2.4, "spread": 3.6}, "perfect crystal": {"r²SCAN": 2.8, "PBEsol": 2.4, "RPBE": 3.4, "spread": 1.0}}, "at_400_C": {"easiest direction": {"r²SCAN": 3.8, "PBEsol": 2.7, "RPBE": 4.7, "spread": 2.0}, "perfect crystal": {"r²SCAN": 7.5, "PBEsol": 7.3, "RPBE": 7.9, "spread": 0.6}}}}, "structures": {"of": "Si in place of Al, with one Al vacancy, at the boundary, relaxed in r²SCAN", "cell_A": [[8.4873, 4.8752, 0.0], [0.0, 9.7504, 0.0], [0.0, 0.0, 24.1337]], "boundary_at_z_A": 12.07, "symbols": "Cu Cu Cu Cu Cu Cu Cu Cu Cu Cu Cu Al Al Al Al Al Al Al Al Al Al Al Al Al Al Al Cu Cu Cu Cu Cu Cu Cu Cu Cu Cu Cu Cu Cu Cu Cu Cu Cu Cu Cu Cu Cu Cu Cu Cu Cu Cu Cu Cu Cu Cu Cu Cu Cu Cu Cu Al Al Al Al Al Al Al Al Al Al Al Al Al Al Al Al Al Al Al Al Al Al Al Al Al Al Al Al Al Al Al Al Al Al Al Al Al Al Al Al Al Al Al Al Al Al Al Al Al Al Al Al Al Al Al Al Al Al Al Al Al Al Al Al Al Al Al Al Al Al Al Al Al Al Al Si", "lowest_form_A": [[2.21, 10.49, 0.03], [5.4, 8.66, 0.21], [7.33, 7.24, 1.54], [7.44, 12.09, 1.56], [3.24, 7.19, 1.64], [3.24, 2.31, 1.65], [5.28, 12.27, 22.18], [5.28, 7.36, 22.19], [1.08, 7.25, 22.24], [1.07, 2.35, 22.29], [2.49, 5.52, 24.07], [5.26, 6.21, 0.24], [5.37, 11.35, 0.3], [1.02, 3.48, 0.87], [1.04, 8.43, 1.06], [6.68, 4.68, 1.79], [3.84, 9.62, 1.83], [6.82, 9.65, 1.85], [3.94, 4.65, 1.85], [4.6, 9.84, 22.17], [7.44, 8.48, 22.81], [7.35, 13.24, 23.09], [3.24, 3.05, 23.46], [3.14, 7.98, 23.46], [8.26, 5.86, 23.91], [8.46, 10.73, 23.94], [7.45, 6.04, 3.76], [7.49, 10.93, 3.81], [3.23, 6.0, 3.82], [3.23, 10.89, 3.85], [7.48, 4.85, 5.88], [7.47, 9.72, 5.9], [3.23, 9.69, 5.92], [3.23, 4.81, 5.92], [7.47, 13.42, 8.0], [7.49, 8.51, 7.99], [3.24, 8.48, 8.0], [3.24, 3.64, 8.04], [3.21, 2.36, 10.14], [3.18, 7.24, 10.12], [7.42, 7.38, 10.26], [7.43, 12.26, 10.26], [5.71, 8.89, 11.78], [6.26, 4.02, 12.12], [5.24, 6.38, 11.42], [1.14, 7.43, 13.66], [1.02, 2.49, 13.62], [5.29, 7.43, 13.73], [5.21, 12.21, 13.73], [1.03, 8.62, 15.81], [1.01, 3.73, 15.82], [5.24, 8.65, 15.82], [5.26, 3.74, 15.83], [1.0, 9.8, 17.91], [1.01, 4.92, 17.92], [5.25, 4.93, 17.93], [5.26, 9.82, 17.94], [1.0, 1.24, 20.01], [1.0, 6.12, 20.0], [5.26, 6.15, 20.03], [5.25, 11.01, 20.05], [1.13, 5.89, 2.4], [1.09, 1.11, 2.42], [5.35, 12.13, 3.08], [5.32, 7.29, 3.1], [8.25, 13.33, 3.79], [8.25, 8.43, 3.8], [2.42, 3.54, 3.84], [2.44, 8.41, 3.84], [5.35, 4.73, 4.49], [5.36, 9.61, 4.49], [1.1, 1.23, 5.24], [1.12, 6.1, 5.25], [6.72, 7.28, 5.9], [6.72, 12.16, 5.9], [4.0, 7.25, 5.91], [4.0, 2.39, 5.92], [1.1, 8.45, 6.55], [1.11, 3.57, 6.58], [5.36, 4.95, 7.32], [5.36, 9.78, 7.33], [8.29, 11.03, 7.96], [8.26, 6.13, 7.99], [2.45, 10.96, 8.0], [2.46, 6.07, 8.0], [5.35, 7.26, 8.78], [5.36, 12.14, 8.66], [1.1, 8.64, 9.35], [1.09, 3.77, 9.4], [6.77, 9.88, 9.86], [6.7, 5.0, 9.94], [3.83, 9.66, 10.1], [3.79, 4.81, 10.21], [1.13, 6.22, 11.04], [1.14, 1.4, 11.04], [5.26, 11.48, 11.41], [0.24, 8.8, 11.89], [-0.05, 3.96, 11.94], [3.1, 3.14, 12.42], [7.49, 11.16, 13.04], [7.34, 6.28, 12.83], [1.96, 9.93, 13.83], [4.56, 5.05, 13.72], [1.81, 5.04, 13.81], [3.26, 7.9, 12.4], [7.4, 8.69, 14.46], [7.38, 13.63, 14.45], [3.12, 2.51, 15.18], [3.16, 7.33, 15.19], [0.26, 1.31, 15.79], [0.26, 6.2, 15.8], [6.04, 11.07, 15.83], [6.03, 6.2, 15.84], [3.12, 9.9, 16.53], [3.13, 4.99, 16.51], [7.38, 13.41, 17.26], [7.38, 8.54, 17.26], [1.77, 7.36, 17.91], [1.77, 2.48, 17.92], [4.49, 7.38, 17.93], [4.49, 12.25, 17.93], [7.37, 6.19, 18.56], [7.38, 11.07, 18.58], [3.12, 9.73, 19.34], [3.13, 4.85, 19.35], [0.2, 3.62, 19.98], [0.21, 8.5, 19.99], [6.03, 3.68, 20.03], [6.02, 8.56, 20.05], [3.13, 7.39, 20.68], [3.13, 2.5, 20.68], [7.38, 5.94, 21.37], [7.39, 10.93, 21.39], [1.72, 4.75, 21.9], [1.75, 9.66, 21.92], [4.55, 4.93, 22.07], [4.55, 9.86, 13.79]], "top_of_the_easiest_route_A": [[2.21, 10.49, 0.03], [5.4, 8.66, 0.21], [7.33, 7.24, 1.54], [7.44, 12.09, 1.56], [3.24, 7.19, 1.64], [3.24, 2.31, 1.65], [5.28, 12.27, 22.18], [5.28, 7.36, 22.19], [1.08, 7.25, 22.24], [1.07, 2.35, 22.29], [2.49, 5.52, 24.07], [5.26, 6.21, 0.24], [5.37, 11.35, 0.3], [1.02, 3.48, 0.87], [1.04, 8.43, 1.06], [6.68, 4.68, 1.79], [3.84, 9.62, 1.83], [6.82, 9.65, 1.85], [3.94, 4.65, 1.85], [4.6, 9.84, 22.17], [7.44, 8.48, 22.81], [7.35, 13.24, 23.09], [3.24, 3.05, 23.46], [3.14, 7.98, 23.46], [8.26, 5.86, 23.91], [8.46, 10.73, 23.94], [7.46, 6.03, 3.74], [7.5, 10.92, 3.8], [3.23, 6.0, 3.82], [3.22, 10.88, 3.83], [7.48, 4.82, 5.84], [7.46, 9.69, 5.85], [3.22, 9.67, 5.91], [3.24, 4.79, 5.89], [7.48, 13.42, 7.95], [7.48, 8.46, 7.92], [3.21, 8.46, 8.01], [3.24, 3.59, 8.0], [3.26, 2.33, 10.13], [3.17, 7.22, 10.12], [7.42, 7.42, 10.24], [7.46, 12.14, 9.97], [6.03, 9.03, 11.96], [6.18, 4.23, 12.17], [2.73, 5.8, 12.04], [1.24, 7.41, 13.8], [1.02, 2.52, 13.58], [5.29, 7.48, 13.76], [5.2, 12.37, 13.74], [1.04, 8.63, 15.87], [0.97, 3.67, 15.86], [5.28, 8.68, 15.89], [5.26, 3.76, 15.88], [1.02, 9.8, 17.94], [1.01, 4.92, 17.93], [5.25, 4.95, 17.96], [5.26, 9.85, 17.98], [1.0, 1.25, 20.02], [1.0, 6.12, 20.02], [5.25, 6.16, 20.05], [5.26, 11.02, 20.07], [1.13, 5.88, 2.39], [1.08, 1.11, 2.4], [5.35, 12.12, 3.08], [5.32, 7.28, 3.08], [8.26, 13.32, 3.77], [8.25, 8.42, 3.78], [2.42, 3.53, 3.82], [2.44, 8.4, 3.84], [5.35, 4.73, 4.46], [5.35, 9.6, 4.45], [1.1, 1.21, 5.21], [1.12, 6.09, 5.22], [6.71, 7.26, 5.86], [6.69, 12.16, 5.85], [4.01, 7.24, 5.9], [3.99, 2.36, 5.9], [1.11, 8.43, 6.57], [1.11, 3.55, 6.52], [5.37, 4.9, 7.3], [5.34, 9.72, 7.28], [8.27, 10.97, 7.84], [8.27, 6.12, 7.92], [2.47, 10.92, 7.99], [2.52, 6.03, 7.96], [5.36, 7.2, 8.67], [5.35, 12.08, 8.58], [1.11, 8.78, 9.46], [1.11, 3.56, 9.3], [6.64, 9.8, 9.76], [7.04, 4.96, 10.05], [3.86, 9.66, 10.13], [4.06, 4.7, 10.06], [1.12, 1.36, 11.12], [5.4, 11.55, 11.45], [5.29, 6.6, 11.44], [0.08, 4.13, 11.85], [3.2, 8.25, 12.41], [3.12, 3.25, 12.36], [8.12, 12.45, 12.17], [7.42, 6.2, 13.15], [1.81, 9.93, 13.84], [4.48, 5.11, 13.89], [1.68, 4.99, 14.0], [4.61, 10.0, 13.83], [7.37, 8.84, 14.38], [7.4, 13.53, 14.51], [3.11, 2.52, 15.11], [3.22, 7.38, 15.27], [0.23, 1.3, 15.84], [0.22, 6.22, 15.88], [6.05, 11.13, 15.89], [6.04, 6.24, 15.89], [3.15, 9.94, 16.54], [3.12, 5.0, 16.54], [7.38, 13.44, 17.31], [7.37, 8.55, 17.28], [1.78, 7.36, 17.96], [1.79, 2.48, 17.94], [4.5, 7.4, 17.96], [4.49, 12.27, 17.96], [7.38, 6.21, 18.59], [7.39, 11.08, 18.59], [3.14, 9.74, 19.36], [3.13, 4.85, 19.37], [0.2, 3.62, 19.98], [0.21, 8.51, 20.01], [6.03, 3.69, 20.05], [6.03, 8.57, 20.07], [3.13, 7.4, 20.68], [3.13, 2.51, 20.69], [7.38, 5.94, 21.38], [7.4, 10.92, 21.4], [1.72, 4.75, 21.91], [1.75, 9.66, 21.93], [4.54, 4.93, 22.08], [1.04, 6.04, 10.23]]}, "notes_on_the_results": {"doubts": ["For Si in place of Al, with one Al vacancy, at the boundary: its lowest form has an atom on another element's site, and might come apart. Such forms weren't sought systematically, so other cells may have one that was missed. In r²SCAN, at the relaxations' settings, it lies 0.36 eV under the lowest relaxed form with none, from which its barriers would be that much lower. The relaxed hops of its routes don't pass that form, so its barriers assume equilibrium between the forms, and leaving it may take more."]}, "run_times": ["search for forms and paths on the learned potential PET-MAD (137 atoms): 6,700 s on 16 vCPUs (AMD EPYC).", "r²SCAN relaxations of forms, paths and saddles in the DFT code, 28 runs (137 atoms): 13 to 133 s each on one H100.", "force constants on the learned potential PET-MAD, from which DFT's optimiser starts, 22 runs (137 atoms): 34 to 219 s each on 8 vCPUs (AMD EPYC, Intel Xeon).", "search for forms and paths on the learned potential PET-MAD, 14 runs (95 to 137 atoms): 2 to 1,032 s each on 8 vCPUs (AMD EPYC, Intel Xeon).", "r²SCAN single point, with a search for lower electronic states, in the DFT code, 14 runs (137 atoms): 28 to 35 s each on one H100.", "PBEsol stresses of the perfect crystal, for its lattice, in the DFT code (6 atoms): 51 s on 16 vCPUs (AMD EPYC).", "PBEsol single point, with a search for lower electronic states, in the DFT code, 4 runs (137 atoms): 15 to 23 s each on one H100.", "RPBE stresses of the perfect crystal, for its lattice, in the DFT code (6 atoms): 49 s on 16 vCPUs (AMD EPYC).", "RPBE single point, with a search for lower electronic states, in the DFT code, 5 runs (137 to 138 atoms): 16 to 17 s each on one H100.", "r²SCAN single point, with a search for lower electronic states, in the DFT code (138 atoms): 25 s on one H200.", "PBEsol single point, with a search for lower electronic states, in the DFT code (138 atoms): 15 s on one H200.", "r²SCAN relaxations of forms, paths and saddles in the DFT code, 11 runs (95 atoms): 62 to 311 s each on 8 vCPUs (AMD EPYC, AMD EPYC 9755, Intel Xeon).", "r²SCAN single point, with a search for lower electronic states, in the DFT code, 7 runs (95 to 96 atoms): 247 to 756 s each on 8 vCPUs (AMD EPYC, AMD EPYC 9755, Intel Xeon).", "PBEsol single point, with a search for lower electronic states, in the DFT code, 4 runs (95 to 96 atoms): 120 to 312 s each on 8 vCPUs (AMD EPYC, AMD EPYC 9755, Intel Xeon).", "RPBE single point, with a search for lower electronic states, in the DFT code, 4 runs (95 to 96 atoms): 93 to 191 s each on 8 vCPUs (AMD EPYC, AMD EPYC 9755)."]}